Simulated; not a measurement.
{"formula": "LaAg2GaGe", "space_group": "P4/nmm", "property": "orbital make-up of the electronic states", "method": {"name": "r²SCAN, with Löwdin's projections of the states", "program": "our DFT code", "known_error": "In our tests on 61 crystals, our DFT code and VASP agreed within 0.05 eV on a centre and 1 point on a share nine times in ten, but another choice of orbitals often changes a share by 10 to 60% of itself, and typically moves a centre by 0.1 eV, or by 0.3 for an early metal's d and 0.7 for a metal's p."}, "notes": ["Our DFT code projects the states on free atoms' orbitals, made orthogonal by Löwdin's method, and our own script averages over energy, so counts and shares are approximate.", "A shell's centre is the mean energy of the middle 80% of its filled states, over all its element's atoms, and its marks are the means around their 10% and 90% points. Its count includes its share of the bonds, so a formally empty shell has one too.", "Energies are from the Fermi level, and states are counted down to −12 eV, or −17 for La 5d, Ga 4s, Ga 4p, Ge 4s and Ge 4p. A shell may have gaps between its marks, so its centre is a mean and needn't be a level. Weight in a distant band can pull a mark far out, and the centre too.", "Densities of states are of both spins, and are converged to about 5%, except beside narrow peaks and in dips. Those at the Fermi level are averaged over about 0.1 eV, so beside a steep edge they take in its tail.", "The rest of the states lies in shells that aren't named, such as most elements' outer s, or in no orbital, as between the atoms. Most metals' empty p shells aren't projected on, so their neighbours' counts and shares take in part of that weight.", "The d shell of La is wide enough to take in part of the neighbours' states, so its weight in the filled states and at the Fermi level can be too high.", "The f shell of La is empty in the free atom, so its count is mixed in from other states, and its weight in the filled states and at the Fermi level depends much on the projection."], "values": {"filled_shells": {"La 5d": {"electrons_per_atom": 2.1, "centre_eV": -2.21, "lower_mark_eV": -7.1, "upper_mark_eV": -0.3}, "La 4f": {"electrons_per_atom": 0.2, "centre_eV": -1.62, "lower_mark_eV": -5.5, "upper_mark_eV": -0.2}, "Ag 4d": {"electrons_per_atom": 9.7, "centre_eV": -5.3, "lower_mark_eV": -6.1, "upper_mark_eV": -4.1}, "Ga 4s": {"electrons_per_atom": 1.3, "centre_eV": -6.32, "lower_mark_eV": -8.7, "upper_mark_eV": -2.0}, "Ga 4p": {"electrons_per_atom": 2.3, "centre_eV": -2.74, "lower_mark_eV": -6.9, "upper_mark_eV": -0.5}, "Ge 4s": {"electrons_per_atom": 1.5, "centre_eV": -8.62, "lower_mark_eV": -9.6, "upper_mark_eV": -3.2}, "Ge 4p": {"electrons_per_atom": 3.2, "centre_eV": -2.5, "lower_mark_eV": -5.7, "upper_mark_eV": -0.6}}, "states_at_the_fermi_level_per_eV_per_atom": 0.37, "mean_states_per_eV_per_atom_in_ranges_from_the_fermi_level": {"−1.5 to 0 eV": 0.54, "−0.3 to 0 eV": 0.4, "0 to 0.3 eV": 0.34, "0 to 1.5 eV": 0.29}, "shares_at_the_fermi_level_percent": {"La 5d": 33, "Ge 4p": 23, "Ga 4p": 20, "Ag 4d": 8, "La 4f": 5, "Ga 4s": 3, "Ge 4s": 1, "the rest": 7}, "states_at_the_fermi_level_per_eV_per_atom_of_its_element": {"La 5d": 0.6, "La 4f": 0.094, "Ag 4d": 0.077, "Ga 4s": 0.048, "Ga 4p": 0.37, "Ge 4s": 0.019, "Ge 4p": 0.41}}, "structure": {"origin_choice": 2, "cell": {"a": 4.376, "c": 10.996}, "sites": [["La", "2c", 0.25, 0.25, 0.2441], ["Ag", "2a", 0.75, 0.25, 0], ["Ag", "2c", 0.25, 0.25, 0.6301], ["Ga", "2b", 0.75, 0.25, 0.5], ["Ge", "2c", 0.25, 0.25, 0.8606]], "relaxed_in": "r²SCAN", "starting_structure": "a guess, made by putting other elements into a known structure and scaling its cell"}, "ground_state": {"method": "r²SCAN", "program": "our DFT code", "energy_above_hull_meV_per_atom": 54, "magnetic_order": "none"}, "notes_on_the_results": {"notes": ["Within 1.5 eV of the Fermi level the density of states, per eV and atom and averaged over about 0.1 eV, is highest (0.75) at −0.80 eV. It stays above half of that from −2.43 to −0.08 eV, which reaches beyond those 1.5 eV. Within 1.5 eV of the Fermi level it is lowest (0.16) at +1.35 eV."]}, "run_times": {"this_property": ["Our DFT code, r²SCAN single point with density of states (10 atoms, 256 k-points, 1,350-point k-mesh for the density of states): 20 s on 16 vCPUs (AMD EPYC)."]}}